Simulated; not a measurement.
{"series": "Reactions with SiH2Cl2 in the gas: exchange of ligands, by its Si–Cl, at a precursor's acac", "what_changes": "the precursor, which may be a fragment of one or the product of its earlier exchanges, and may never have been made", "about": "These values are gathered from the members' own records, and the series may have further members that aren't given here. A pair of members is compared in the methods that have both. The methods disagree on it if two put it in opposite orders, each by more than any stated margin, and it's otherwise too close to tell if one is within that margin. Signs are counted likewise. A percentage is null where the mean size is within the margin. Agreement between methods doesn't show that they're right.", "quantities": [{"quantity": "the reaction's enthalpy at 298 K, in kJ/mol", "methods_and_checks": ["Single points in def2-TZVPD in PySCF, on ωB97X-D3(BJ) structures (or in a few cases ωB97X-V's) that the learned potential OrbMol-v2 proposed, with harmonic thermal terms. Each is one reaction of free molecules in the gas, which was listed by rule, and the pair may react faster in another way. Against measurements on small molecules, ωB97M-V missed three of our five marks. Its reaction enthalpies are off by 7 kJ/mol on average (8%) in 27 cases with no transition metal, which passed, and by 20 (24%) in 14 with one, which missed. Its 16 rates of abstraction are off threefold on average, which passed. Its 12 other rates are off twentyfold, and their changes between like cases by 106%, which missed. The worst are its only two of transition metals: Ti(NMe2)4 with NH3 is ten million times too slow, for no known reason, and Fe(CO)4 with H2, which changes spin, 20,000 times too fast. Its 20 activation energies are off by 7 kJ/mol (42%), which missed. In that order CCSD(T), which lacks that Ti case, is off by 6%, 16%, elevenfold, eightfold and 21%. Four more cases have no calculated rate. Nearly all the rates are of silanes and germanes, and none is of Mo, W, Ru, Rh or Ir, nor of an exchange between centres, a silylation, an addition to an oxo or a transfer of O."], "members": [{"member": "Co(acac)2 + SiH2Cl2 → Co(acac)Cl + SiH2ClOC(CH3)(CHC(CH3)(O)) (acac is acetylacetonate, C5H7O2) (Co(acac)2 as a quartet) (Co(acac)Cl as a quartet)", "ωB97M-V": 47.8, "PW6B95-D3(BJ)": 48.1, "PBE0-D3(BJ)": 51.9, "r²SCAN-D4": 51.5}, {"member": "Cu(P(CH3)3)(acac) + SiH2Cl2 → Cu(P(CH3)3)Cl + SiH2ClOC(CH3)(CHC(CH3)(O)) (acac is acetylacetonate, C5H7O2)", "note": "Its own record has doubts.", "ωB97M-V": -34.4, "PW6B95-D3(BJ)": -35.9, "PBE0-D3(BJ)": -31.8, "r²SCAN-D4": -21.8}, {"member": "Cu(acac)2 + SiH2Cl2 → Cu(acac)Cl + SiH2ClOC(CH3)(CHC(CH3)(O)) (acac is acetylacetonate, C5H7O2)", "ωB97M-V": 31.3, "PW6B95-D3(BJ)": 28.0, "PBE0-D3(BJ)": 30.9, "r²SCAN-D4": 33.5}, {"member": "Ir(acac)(CO)2 + SiH2Cl2 → IrCl(CO)2 + SiH2ClOC(CH3)(CHC(CH3)(O)) (acac is acetylacetonate, C5H7O2)", "ωB97M-V": 100.3, "PW6B95-D3(BJ)": 94.6, "PBE0-D3(BJ)": 98.2, "r²SCAN-D4": 100.7}, {"member": "Ir(acac)(cod) + SiH2Cl2 → Ir(cod)Cl + SiH2ClOC(CH3)(CHC(CH3)(O)) (acac is acetylacetonate, C5H7O2) (cod is 1,5-cyclooctadiene, C8H12)", "ωB97M-V": 83.2, "PW6B95-D3(BJ)": 73.2, "PBE0-D3(BJ)": 78.2, "r²SCAN-D4": 84.7}, {"member": "MoO2(acac)2 + SiH2Cl2 → MoO2(acac)Cl + SiH2ClOC(CH3)(CHC(CH3)(O)) (acac is acetylacetonate, C5H7O2)", "note": "Its own record has doubts.", "ωB97M-V": 29.6, "PW6B95-D3(BJ)": 23.8, "PBE0-D3(BJ)": 24.0, "r²SCAN-D4": 30.8}, {"member": "Ni(acac)2 + SiH2Cl2 → Ni(acac)Cl + SiH2ClOC(CH3)(CHC(CH3)(O)) (acac is acetylacetonate, C5H7O2) (Ni(acac)2 as a triplet) (Ni(acac)Cl as a triplet)", "note": "Its own record has doubts.", "ωB97M-V": 41.0, "PW6B95-D3(BJ)": 38.8, "PBE0-D3(BJ)": 43.1, "r²SCAN-D4": 46.7}, {"member": "Pt(acac)2 + SiH2Cl2 → Pt(acac)Cl + SiH2ClOC(CH3)(CHC(CH3)(O)) (acac is acetylacetonate, C5H7O2)", "ωB97M-V": 119.0, "PW6B95-D3(BJ)": 121.9, "PBE0-D3(BJ)": 129.8, "r²SCAN-D4": 148.3}, {"member": "Rh(C2H4)2(acac) + SiH2Cl2 → Rh(C2H4)2Cl + SiH2ClOC(CH3)(CHC(CH3)(O)) (acac is acetylacetonate, C5H7O2)", "ωB97M-V": 71.1, "PW6B95-D3(BJ)": 63.0, "PBE0-D3(BJ)": 66.3, "r²SCAN-D4": 76.2}, {"member": "Rh(acac)(cod) + SiH2Cl2 → Rh(cod)Cl + SiH2ClOC(CH3)(CHC(CH3)(O)) (acac is acetylacetonate, C5H7O2) (cod is 1,5-cyclooctadiene, C8H12)", "ωB97M-V": 65.5, "PW6B95-D3(BJ)": 56.8, "PBE0-D3(BJ)": 60.8, "r²SCAN-D4": 70.6}, {"member": "Ru(acac)2(CO)2 + SiH2Cl2 → Ru(acac)Cl(CO)2 + SiH2ClOC(CH3)(CHC(CH3)(O)) (acac is acetylacetonate, C5H7O2)", "ωB97M-V": 82.0, "PW6B95-D3(BJ)": 70.8, "PBE0-D3(BJ)": 72.4, "r²SCAN-D4": 86.9}], "agreement": {"margin": 4.0, "all methods": {"on_each_member's_sign": {"agree": 11, "disagree": 0}, "on_each_pair's_order": {"agree": 53, "disagree": 0, "too_close_to_tell": 2}}, "PW6B95-D3(BJ) against ωB97M-V": {"on_each_member's_sign": {"agree": 11, "disagree": 0}, "on_each_pair's_order": {"agree": 53, "disagree": 0, "too_close_to_tell": 2}, "mean_difference": -4.85, "mean_absolute_difference_as_percent_of_the_mean_size": 8.5, "mean_absolute_difference_in_changes_between_members_as_percent_of_their_mean_size": 11.3}, "PBE0-D3(BJ) against ωB97M-V": {"on_each_member's_sign": {"agree": 11, "disagree": 0}, "on_each_pair's_order": {"agree": 53, "disagree": 0, "too_close_to_tell": 2}, "mean_difference": -1.15, "mean_absolute_difference_as_percent_of_the_mean_size": 7.3, "mean_absolute_difference_in_changes_between_members_as_percent_of_their_mean_size": 13.9}, "r²SCAN-D4 against ωB97M-V": {"on_each_member's_sign": {"agree": 11, "disagree": 0}, "on_each_pair's_order": {"agree": 53, "disagree": 0, "too_close_to_tell": 2}, "mean_difference": 6.52, "mean_absolute_difference_as_percent_of_the_mean_size": 10.2, "mean_absolute_difference_in_changes_between_members_as_percent_of_their_mean_size": 16.0}}}, {"quantity": "the enthalpy of the fastest path's highest saddle over the free reactants at 298 K, in kJ/mol", "methods_and_checks": ["Single points in def2-TZVPD in PySCF, on ωB97X-D3(BJ) structures (or in a few cases ωB97X-V's) that the learned potential OrbMol-v2 proposed, with harmonic thermal terms. Each is one reaction of free molecules in the gas, which was listed by rule, and the pair may react faster in another way. Against measurements on small molecules, ωB97M-V missed three of our five marks. Its reaction enthalpies are off by 7 kJ/mol on average (8%) in 27 cases with no transition metal, which passed, and by 20 (24%) in 14 with one, which missed. Its 16 rates of abstraction are off threefold on average, which passed. Its 12 other rates are off twentyfold, and their changes between like cases by 106%, which missed. The worst are its only two of transition metals: Ti(NMe2)4 with NH3 is ten million times too slow, for no known reason, and Fe(CO)4 with H2, which changes spin, 20,000 times too fast. Its 20 activation energies are off by 7 kJ/mol (42%), which missed. In that order CCSD(T), which lacks that Ti case, is off by 6%, 16%, elevenfold, eightfold and 21%. Four more cases have no calculated rate. Nearly all the rates are of silanes and germanes, and none is of Mo, W, Ru, Rh or Ir, nor of an exchange between centres, a silylation, an addition to an oxo or a transfer of O."], "members": [{"member": "Co(acac)2 + SiH2Cl2 → Co(acac)Cl + SiH2ClOC(CH3)(CHC(CH3)(O)) (acac is acetylacetonate, C5H7O2) (Co(acac)2 as a quartet) (Co(acac)Cl as a quartet)", "ωB97M-V": 19.5, "PW6B95-D3(BJ)": 17.6, "PBE0-D3(BJ)": 25.0, "r²SCAN-D4": 25.7}, {"member": "Cu(P(CH3)3)(acac) + SiH2Cl2 → Cu(P(CH3)3)Cl + SiH2ClOC(CH3)(CHC(CH3)(O)) (acac is acetylacetonate, C5H7O2)", "note": "Its own record has doubts.", "ωB97M-V": 2.8, "PW6B95-D3(BJ)": -2.7, "PBE0-D3(BJ)": 4.5, "r²SCAN-D4": 13.8}, {"member": "Cu(acac)2 + SiH2Cl2 → Cu(acac)Cl + SiH2ClOC(CH3)(CHC(CH3)(O)) (acac is acetylacetonate, C5H7O2)", "ωB97M-V": 46.1, "PW6B95-D3(BJ)": 39.6, "PBE0-D3(BJ)": 49.6, "r²SCAN-D4": 55.1}, {"member": "Ir(acac)(CO)2 + SiH2Cl2 → IrCl(CO)2 + SiH2ClOC(CH3)(CHC(CH3)(O)) (acac is acetylacetonate, C5H7O2)", "ωB97M-V": 81.8, "PW6B95-D3(BJ)": 82.9, "PBE0-D3(BJ)": 84.4, "r²SCAN-D4": 88.1}, {"member": "Ir(acac)(cod) + SiH2Cl2 → Ir(cod)Cl + SiH2ClOC(CH3)(CHC(CH3)(O)) (acac is acetylacetonate, C5H7O2) (cod is 1,5-cyclooctadiene, C8H12)", "ωB97M-V": 57.1, "PW6B95-D3(BJ)": 58.9, "PBE0-D3(BJ)": 59.8, "r²SCAN-D4": 62.8}, {"member": "MoO2(acac)2 + SiH2Cl2 → MoO2(acac)Cl + SiH2ClOC(CH3)(CHC(CH3)(O)) (acac is acetylacetonate, C5H7O2)", "note": "Its own record has doubts.", "ωB97M-V": 80.1, "PW6B95-D3(BJ)": 74.2, "PBE0-D3(BJ)": 77.3, "r²SCAN-D4": 81.0}, {"member": "Pt(acac)2 + SiH2Cl2 → Pt(acac)Cl + SiH2ClOC(CH3)(CHC(CH3)(O)) (acac is acetylacetonate, C5H7O2)", "ωB97M-V": 104.8, "PW6B95-D3(BJ)": 106.8, "PBE0-D3(BJ)": 110.8, "r²SCAN-D4": 113.7}, {"member": "Rh(C2H4)2(acac) + SiH2Cl2 → Rh(C2H4)2Cl + SiH2ClOC(CH3)(CHC(CH3)(O)) (acac is acetylacetonate, C5H7O2)", "ωB97M-V": 54.7, "PW6B95-D3(BJ)": 55.8, "PBE0-D3(BJ)": 58.4, "r²SCAN-D4": 60.0}, {"member": "Rh(acac)(cod) + SiH2Cl2 → Rh(cod)Cl + SiH2ClOC(CH3)(CHC(CH3)(O)) (acac is acetylacetonate, C5H7O2) (cod is 1,5-cyclooctadiene, C8H12)", "ωB97M-V": 47.4, "PW6B95-D3(BJ)": 48.4, "PBE0-D3(BJ)": 50.5, "r²SCAN-D4": 53.3}, {"member": "Ru(acac)2(CO)2 + SiH2Cl2 → Ru(acac)Cl(CO)2 + SiH2ClOC(CH3)(CHC(CH3)(O)) (acac is acetylacetonate, C5H7O2)", "ωB97M-V": 72.7, "PW6B95-D3(BJ)": 72.5, "PBE0-D3(BJ)": 81.0, "r²SCAN-D4": 91.0}], "agreement": {"margin": 4.0, "all methods": {"on_each_member's_sign": {"agree": 9, "disagree": 0, "too_close_to_tell": 1}, "on_each_pair's_order": {"agree": 40, "disagree": 1, "too_close_to_tell": 4}}, "PW6B95-D3(BJ) against ωB97M-V": {"on_each_member's_sign": {"agree": 9, "disagree": 0, "too_close_to_tell": 1}, "on_each_pair's_order": {"agree": 41, "disagree": 0, "too_close_to_tell": 4}, "mean_difference": -1.3, "mean_absolute_difference_as_percent_of_the_mean_size": 4.8, "mean_absolute_difference_in_changes_between_members_as_percent_of_their_mean_size": 10.8}, "PBE0-D3(BJ) against ωB97M-V": {"on_each_member's_sign": {"agree": 9, "disagree": 0, "too_close_to_tell": 1}, "on_each_pair's_order": {"agree": 40, "disagree": 0, "too_close_to_tell": 5}, "mean_difference": 3.43, "mean_absolute_difference_as_percent_of_the_mean_size": 7.0, "mean_absolute_difference_in_changes_between_members_as_percent_of_their_mean_size": 9.2}, "r²SCAN-D4 against ωB97M-V": {"on_each_member's_sign": {"agree": 9, "disagree": 0, "too_close_to_tell": 1}, "on_each_pair's_order": {"agree": 40, "disagree": 1, "too_close_to_tell": 4}, "mean_difference": 7.75, "mean_absolute_difference_as_percent_of_the_mean_size": 13.7, "mean_absolute_difference_in_changes_between_members_as_percent_of_their_mean_size": 13.9}}}]}